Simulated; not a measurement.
{"series": "Ordered monolayers: R = pentafluorophenyl; R–COOH → RCOO* + H*", "what_changes": "the face", "about": "These values are gathered from the members' own records, and the series may have further members that aren't given here. A pair of members is compared in the methods that have both. The methods disagree on it if two put it in opposite orders, each by more than any stated margin, and it's otherwise too close to tell if one is within that margin. Signs are counted likewise. A percentage is null where the mean size is within the margin. Agreement between methods doesn't show that they're right.", "quantities": [{"quantity": "the energy of the equation, per molecule, in eV", "methods_and_checks": ["Plane-wave PAW DFT in VASP 6.6.1, at 0 K with no vibrations. rev-vdW-DF2 relaxed the structures, and r²SCAN+rVV10, optB88-vdW and BEEF-vdW are single points on those. Each member's value is that of its density nearest to close packing, of up to three, leaving out any so crowded that a sparser layer is over 0.1 eV lower per molecule and lower even per area, and if possible any with an unbound molecule. Its note gives that density, which also moves its values. These calculations missed our marks against measured monolayers, as their changes of work function are off by 69 to 87%, mostly too negative, and their energies are unchecked. A second, harder search of 55 random layers found a packing over 0.1 eV lower for 3 of them, by up to 0.3 eV (16%). It moved their changes of work function, which depend strongly on the packing, by about 0.14 eV (12%) on average, and by up to 1.6 eV."], "members": [{"member": "bare AlN(10-10)", "note": "At 3.24 molecules per nm².", "rev-vdW-DF2": -4.94, "r²SCAN+rVV10": -5.31, "optB88-vdW": -5.26, "BEEF-vdW": -4.79}, {"member": "bare Cu₂O(111)", "note": "At 3.23 molecules per nm². One of the face's Cu has moved by 1.4 Å under the layer, and the values include that change of the face.", "rev-vdW-DF2": -1.97, "r²SCAN+rVV10": -2.15, "optB88-vdW": -2.24, "BEEF-vdW": -1.8}, {"member": "bare GaN(10-10)", "note": "At 4.06 molecules per nm².", "rev-vdW-DF2": -3.56, "r²SCAN+rVV10": -3.91, "optB88-vdW": -3.9, "BEEF-vdW": -3.37}, {"member": "bare anatase TiO₂(101)", "note": "At 3.45 molecules per nm².", "rev-vdW-DF2": -1.71, "r²SCAN+rVV10": -1.99, "optB88-vdW": -2.03, "BEEF-vdW": -1.31}, {"member": "bare monoclinic HfO₂(-111)", "note": "At 3.44 molecules per nm².", "rev-vdW-DF2": -2.79, "r²SCAN+rVV10": -3.13, "optB88-vdW": -3.07, "BEEF-vdW": -2.42}, {"member": "bare monoclinic HfO₂(001)", "note": "At 3.79 molecules per nm². One of the face's O has moved by 0.8 Å under the layer, and the values include that change of the face.", "rev-vdW-DF2": -2.73, "r²SCAN+rVV10": -3.14, "optB88-vdW": -3.1, "BEEF-vdW": -2.12}, {"member": "bare monoclinic WO₃(001)", "note": "At 3.69 molecules per nm². Protons moved as it relaxed. In each cell the molecules have given none to the face, where by the equation they give 2. The values are of the relaxed structure.", "rev-vdW-DF2": -1.44, "r²SCAN+rVV10": -1.63, "optB88-vdW": -1.76, "BEEF-vdW": -1.07}, {"member": "bare monoclinic ZrO₂(-111)", "note": "At 3.38 molecules per nm².", "rev-vdW-DF2": -2.63, "r²SCAN+rVV10": -2.96, "optB88-vdW": -2.92, "BEEF-vdW": -2.27}, {"member": "bare rutile SnO₂(110)", "note": "At 3.11 molecules per nm².", "rev-vdW-DF2": -2.68, "r²SCAN+rVV10": -3.08, "optB88-vdW": -2.95, "BEEF-vdW": -2.4}, {"member": "bare rutile TiO₂(110)", "note": "At 3.49 molecules per nm².", "rev-vdW-DF2": -2.0, "r²SCAN+rVV10": -2.26, "optB88-vdW": -2.29, "BEEF-vdW": -1.56}, {"member": "bare wurtzite ZnO(10-10)", "note": "At 3.98 molecules per nm².", "rev-vdW-DF2": -2.52, "r²SCAN+rVV10": -2.79, "optB88-vdW": -2.84, "BEEF-vdW": -2.41}, {"member": "bare α-Al₂O₃(0001)", "note": "At 3.41 molecules per nm².", "rev-vdW-DF2": -2.74, "r²SCAN+rVV10": -2.93, "optB88-vdW": -3.08, "BEEF-vdW": -2.58}], "agreement": {"margin": 0.1, "all methods": {"on_each_member's_sign": {"agree": 12, "disagree": 0}, "on_each_pair's_order": {"agree": 52, "disagree": 8, "too_close_to_tell": 6}}, "r²SCAN+rVV10 against rev-vdW-DF2": {"on_each_member's_sign": {"agree": 12, "disagree": 0}, "on_each_pair's_order": {"agree": 56, "disagree": 0, "too_close_to_tell": 10}, "mean_difference": -0.297, "mean_absolute_difference_as_percent_of_the_mean_size": 11.3, "mean_absolute_difference_in_changes_between_members_as_percent_of_their_mean_size": 9.8}, "optB88-vdW against rev-vdW-DF2": {"on_each_member's_sign": {"agree": 12, "disagree": 0}, "on_each_pair's_order": {"agree": 57, "disagree": 0, "too_close_to_tell": 9}, "mean_difference": -0.311, "mean_absolute_difference_as_percent_of_the_mean_size": 11.8, "mean_absolute_difference_in_changes_between_members_as_percent_of_their_mean_size": 3.7}, "BEEF-vdW against rev-vdW-DF2": {"on_each_member's_sign": {"agree": 12, "disagree": 0}, "on_each_pair's_order": {"agree": 53, "disagree": 2, "too_close_to_tell": 11}, "mean_difference": 0.301, "mean_absolute_difference_as_percent_of_the_mean_size": 11.4, "mean_absolute_difference_in_changes_between_members_as_percent_of_their_mean_size": 17.5}}}, {"quantity": "the change of work function, in eV", "methods_and_checks": ["Plane-wave PAW DFT in VASP 6.6.1, at 0 K with no vibrations. rev-vdW-DF2 relaxed the structures, and r²SCAN+rVV10, optB88-vdW and BEEF-vdW are single points on those. Each member's value is that of its density nearest to close packing, of up to three, leaving out any so crowded that a sparser layer is over 0.1 eV lower per molecule and lower even per area, and if possible any with an unbound molecule. Its note gives that density, which also moves its values. These calculations missed our marks against measured monolayers, as their changes of work function are off by 69 to 87%, mostly too negative, and their energies are unchecked. A second, harder search of 55 random layers found a packing over 0.1 eV lower for 3 of them, by up to 0.3 eV (16%). It moved their changes of work function, which depend strongly on the packing, by about 0.14 eV (12%) on average, and by up to 1.6 eV."], "members": [{"member": "bare AlN(10-10)", "note": "At 3.24 molecules per nm².", "rev-vdW-DF2": -0.75, "r²SCAN+rVV10": -0.79, "optB88-vdW": -0.74, "BEEF-vdW": -0.64}, {"member": "bare Cu₂O(111)", "note": "At 3.23 molecules per nm². One of the face's Cu has moved by 1.4 Å under the layer, and the values include that change of the face.", "rev-vdW-DF2": 0.78, "r²SCAN+rVV10": 0.78, "optB88-vdW": 0.8, "BEEF-vdW": 0.92}, {"member": "bare GaN(10-10)", "note": "At 4.06 molecules per nm².", "rev-vdW-DF2": 0.41, "r²SCAN+rVV10": 0.44, "optB88-vdW": 0.44, "BEEF-vdW": 0.57}, {"member": "bare anatase TiO₂(101)", "note": "At 3.45 molecules per nm².", "rev-vdW-DF2": -0.01, "r²SCAN+rVV10": 0.0, "optB88-vdW": 0.0, "BEEF-vdW": 0.1}, {"member": "bare monoclinic HfO₂(-111)", "note": "At 3.44 molecules per nm².", "rev-vdW-DF2": -0.38, "r²SCAN+rVV10": -0.4, "optB88-vdW": -0.36, "BEEF-vdW": -0.25}, {"member": "bare monoclinic HfO₂(001)", "note": "At 3.79 molecules per nm². One of the face's O has moved by 0.8 Å under the layer, and the values include that change of the face.", "rev-vdW-DF2": -1.17, "r²SCAN+rVV10": -1.23, "optB88-vdW": -1.16, "BEEF-vdW": -1.1}, {"member": "bare monoclinic WO₃(001)", "note": "At 3.69 molecules per nm². Protons moved as it relaxed. In each cell the molecules have given none to the face, where by the equation they give 2. The values are of the relaxed structure.", "rev-vdW-DF2": -1.0, "r²SCAN+rVV10": -1.05, "optB88-vdW": -0.99, "BEEF-vdW": -0.96}, {"member": "bare monoclinic ZrO₂(-111)", "note": "At 3.38 molecules per nm².", "rev-vdW-DF2": -0.13, "r²SCAN+rVV10": -0.14, "optB88-vdW": -0.11, "BEEF-vdW": 0.0}, {"member": "bare rutile SnO₂(110)", "note": "At 3.11 molecules per nm².", "rev-vdW-DF2": -0.64, "r²SCAN+rVV10": -0.71, "optB88-vdW": -0.63, "BEEF-vdW": -0.54}, {"member": "bare rutile TiO₂(110)", "note": "At 3.49 molecules per nm².", "rev-vdW-DF2": 0.07, "r²SCAN+rVV10": 0.05, "optB88-vdW": 0.09, "BEEF-vdW": 0.21}, {"member": "bare wurtzite ZnO(10-10)", "note": "At 3.98 molecules per nm².", "rev-vdW-DF2": 0.74, "r²SCAN+rVV10": 0.8, "optB88-vdW": 0.77, "BEEF-vdW": 0.91}, {"member": "bare α-Al₂O₃(0001)", "note": "At 3.41 molecules per nm².", "rev-vdW-DF2": 0.07, "r²SCAN+rVV10": 0.08, "optB88-vdW": 0.08, "BEEF-vdW": 0.16}], "agreement": {"margin": 0.3, "all methods": {"on_each_member's_sign": {"agree": 7, "disagree": 0, "too_close_to_tell": 5}, "on_each_pair's_order": {"agree": 54, "disagree": 0, "too_close_to_tell": 12}}, "r²SCAN+rVV10 against rev-vdW-DF2": {"on_each_member's_sign": {"agree": 8, "disagree": 0, "too_close_to_tell": 4}, "on_each_pair's_order": {"agree": 54, "disagree": 0, "too_close_to_tell": 12}, "mean_difference": -0.0133, "mean_absolute_difference_as_percent_of_the_mean_size": 6.2, "mean_absolute_difference_in_changes_between_members_as_percent_of_their_mean_size": 5.9}, "optB88-vdW against rev-vdW-DF2": {"on_each_member's_sign": {"agree": 8, "disagree": 0, "too_close_to_tell": 4}, "on_each_pair's_order": {"agree": 54, "disagree": 0, "too_close_to_tell": 12}, "mean_difference": 0.0167, "mean_absolute_difference_as_percent_of_the_mean_size": 3.3, "mean_absolute_difference_in_changes_between_members_as_percent_of_their_mean_size": 1.1}, "BEEF-vdW against rev-vdW-DF2": {"on_each_member's_sign": {"agree": 7, "disagree": 0, "too_close_to_tell": 5}, "on_each_pair's_order": {"agree": 54, "disagree": 0, "too_close_to_tell": 12}, "mean_difference": 0.116, "mean_absolute_difference_as_percent_of_the_mean_size": 22.6, "mean_absolute_difference_in_changes_between_members_as_percent_of_their_mean_size": 5.7}}}]}